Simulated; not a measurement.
{"property": "nucleation of a metal on a surface: a small cluster, flat against heaped", "metal": "Bi", "atoms": 4, "substrate": "Pt(111)", "series": ["Bi clusters on Pt(111), by the number of atoms", "Clusters of 4 atoms on Pt(111), by the metal", "Clusters of 4 Bi atoms, by the substrate"], "slab": "The slab was cut from the bulk crystal, and its lowest 32 atoms are held. Its cell has 64 atoms.", "method": "Plane-wave PAW DFT, with a dipole correction, a 3×3 k-mesh and 0.15 eV of Gaussian smearing, from which the energies are extrapolated to none. r²SCAN+rVV10 (cutoff 570 eV) chose the structures. RPBE (420 eV) and PBEsol (420 eV) relaxed those again wherever they give a value, with no wider search. Each of these has its own lattice constant. In the DFT code each final energy had a search for lower electronic states with collinear spins, which doesn't try every magnetic order. There is no spin–orbit, zero-point or thermal term, and no vibrations were calculated. The free atom is in each method's lowest state, which needn't be the real atom's.", "search": "The learned potentials PET-MAD-S v1.6.0 and PET-OMat-S v1.0.0 (with D3) relaxed 236 random, grown and altered starts, and any that split or came within 4.3 Å of its periodic image was dropped. r²SCAN+rVV10 at 450 eV on a 2×2 k-mesh shifted off Γ began to relax 9 of their low structures, and went on with 3, of which 2 had the full settings. A potential also chose some of the relaxations' steps, but every structure here ends on DFT's own forces (at most 0.06 eV/Å, or 0.08 in the other relaxed methods).", "definitions": "A cluster is heaped if an atom sits on top of others, or stands over 1.2 Å above one and clearly further from the slab, so an upright one counts. Any other is called flat, and can be tilted, puckered or even three-dimensional. Either may be a saddle. One under which a bond of the slab has parted counts apart, as reacted. Reactions, alloying and defects weren't searched for. But for their difference, the energies are of the lower of flat and heaped, and a positive binding is a gain.", "known_errors": "This method missed our own marks against measurements. In r²SCAN+rVV10, dimers' binding on metals had a median error of 47% (0.09 eV; always guessing the measured median gives 34%), too strong in 6 of 14, with the right sign in 10 of 11 changes over 0.1 eV. Lone atoms' binding, nearly all on metals, had a median error of 26% (0.53 eV; always guessing the measured median gives 15%), too strong in 21 of 26, with the right sign in 48 of 62 changes over 0.1 eV. Whether the flat cluster of six is the lower gave the observed wetting in 50 of 59 pairs, and wrongly said 'wets' in 9 and 'does not wet' in 0, while guessing that metals alone are wetted gets 50. No nitride, silica or passivated face was among these. A search of twice the effort from another seed, on 25 random pairs of this sort, ended over 0.1 eV lower for 8 of 129 structures and as much higher for 1 (by at most 1.2 eV, or 11% of that one's binding against free atoms). It found 6 forms that the first hadn't, and missed 3. With a denser mesh (and a metal one layer thicker) or a wider sheet, the binding per atom of 12 clusters of four against free atoms moved by at most 0.09 eV (2%). Heaped less flat moved by at most 0.11 eV (10% of its mean size), but for one case whose new search missed the lowest heap, by 2.0 eV.", "doubts": ["Some of these results are doubtful; see the notes after them."], "energies_eV": {"heaped less flat, for the whole cluster (positive if flat is lower)": {"r²SCAN+rVV10": 3.22, "RPBE": 2.49, "PBEsol": 2.86}, "binding per atom, against lone adatoms": {"r²SCAN+rVV10": -0.36, "RPBE": -0.36, "PBEsol": -0.33}, "binding of the last atom, against a lone adatom": {"r²SCAN+rVV10": -0.38, "RPBE": -0.45, "PBEsol": -0.38}, "binding per atom, against free atoms": {"r²SCAN+rVV10": 4.26, "RPBE": 3.48, "PBEsol": 4.46}, "binding against two clusters, of 2 and 2 atoms": {"r²SCAN+rVV10": -0.55, "RPBE": -0.64, "PBEsol": -0.52}}, "agreement_on_the_sign": {"heaped less flat, for the whole cluster (positive if flat is lower)": "all 3 methods agree", "binding per atom, against lone adatoms": "all 3 methods agree"}, "structures_in_r²SCAN+rVV10": {"surface_cell_ang": [[11.1, 0.0], [5.55, 9.62]], "flat": {"shape": "planar", "raised_atoms": 0, "distances_between_neighbours_ang": [3.7, 3.71, 3.83], "each_atom's_nearest_in_the_slab_ang": ["Pt 2.63, Pt 2.64, Pt 2.75", "Pt 2.63, Pt 2.65, Pt 2.73", "Pt 2.64, Pt 2.66, Pt 2.74", "Pt 2.64, Pt 2.66, Pt 2.72"], "heights_over_the_clean_slab's_highest_atom_but_H_ang": [2.17, 2.18, 2.18, 2.19], "largest_move_of_a_slab_atom_but_H_ang": 0.18, "bader_charge_e": 2.51, "atoms'_Hirshfeld_moments_muB": [0.0, 0.0, 0.0, 0.0], "moment_of_the_cell_muB": 5.3, "work_function_eV": 3.99, "binding_within_the_cluster_lifted_off_and_frozen_eV": 1.96, "binding_of_that_frozen_cluster_to_the_slab_eV": 15.07, "distance_to_its_periodic_image_ang": 4.4, "atoms_from_its_middle_ang": ["Bi 0.66 5.48 -0.01", "Bi -0.66 -5.48 0.00", "Bi -0.72 -1.77 0.01", "Bi 0.72 1.78 0.01"], "nearest_slab_atoms_ang": ["Pt -0.78 6.02 -2.14", "Pt 0.76 -6.11 -2.13", "Pt 2.12 6.02 -2.14", "Pt -2.17 -1.18 -2.12", "Pt 2.16 1.11 -2.11", "Pt -2.11 -6.10 -2.12", "Pt 0.78 -1.23 -2.12", "Pt -0.77 1.14 -2.10", "Pt 0.68 3.59 -2.01", "Pt -0.67 -3.63 -2.01"]}, "heaped": {"shape": "three-dimensional", "raised_atoms": 1, "distances_between_neighbours_ang": [3.06, 3.06, 3.06, 3.66, 3.66, 3.68], "each_atom's_nearest_in_the_slab_ang": ["Pt 2.66, Pt 2.77, Pt 2.78", "Pt 2.66, Pt 2.78, Pt 2.78", "Pt 2.66, Pt 2.77, Pt 2.78", "Pt 4.52"], "heights_over_the_clean_slab's_highest_atom_but_H_ang": [2.31, 2.31, 2.31, 4.52], "largest_move_of_a_slab_atom_but_H_ang": 0.32, "bader_charge_e": 1.79, "atoms'_Hirshfeld_moments_muB": [0.0, 0.0, 0.0, 0.0], "moment_of_the_cell_muB": 0.0, "work_function_eV": 4.29, "binding_within_the_cluster_lifted_off_and_frozen_eV": 5.71, "binding_of_that_frozen_cluster_to_the_slab_eV": 8.09, "distance_to_its_periodic_image_ang": 7.4, "atoms_from_its_middle_ang": ["Bi -0.01 2.12 -0.55", "Bi -1.83 -1.06 -0.55", "Bi 1.83 -1.07 -0.55", "Bi 0.00 0.00 1.66"], "nearest_slab_atoms_ang": ["Pt -2.86 -1.65 -2.93", "Pt 2.87 -1.65 -2.93", "Pt 0.01 3.31 -2.93", "Pt 0.00 -1.67 -2.55", "Pt -1.44 0.84 -2.55", "Pt 1.45 0.84 -2.54"]}}, "lone_adatom": {"binding_against_the_free_atom_eV": {"r²SCAN+rVV10": 4.62, "RPBE": 3.85, "PBEsol": 4.79}, "in_r²SCAN+rVV10": {"each_atom's_nearest_in_the_slab_ang": ["Pt 2.65, Pt 2.65, Pt 2.65"], "heights_over_the_clean_slab's_highest_atom_but_H_ang": [2.13], "largest_move_of_a_slab_atom_but_H_ang": 0.13, "bader_charge_e": 0.79, "atoms'_Hirshfeld_moments_muB": [0.0], "moment_of_the_cell_muB": 0.0, "work_function_eV": 5.06}}, "free_atom's_unpaired_electrons": {"r²SCAN+rVV10": 3.0, "RPBE": 3.0, "PBEsol": 3.0}, "clean_slab_in_r²SCAN+rVV10": {"work_function_eV": 5.83}, "other_runs": "Those of the lone adatom, the clean slab and the other references are in this pair's record of two atoms, and each smaller cluster's in its own.", "notes_on_the_results": {"doubts": ["With 3 Bi a learned potential gave a lower structure that came too near its periodic image, such as an endless chain, so a larger cell may hold a lower and longer shape.", "The program questioned the state or energy of the lone adatom in r²SCAN+rVV10 (unconfirmed_nonmagnetic_state), the flat cluster of 3 in r²SCAN+rVV10 (unconfirmed_nonmagnetic_state), the heaped cluster in r²SCAN+rVV10 (unconfirmed_nonmagnetic_state) and the clean slab in r²SCAN+rVV10 (unconfirmed_nonmagnetic_state)."]}, "run_times": ["search for a cluster's structures on the learned potential PET-MAD-S v1.6.0 (68 atoms): 817 s on 8 vCPUs (AMD EPYC).", "search for a cluster's structures on the learned potential PET-OMat-S v1.0.0 (68 atoms): 253 s on 8 vCPUs (Intel Xeon).", "r²SCAN+rVV10 points of a first look at a cluster (first steps chosen on PET-MAD-S v1.6.0, corrected to them), in the DFT code, 3 runs (68 atoms): 17 to 21 s each on one H100.", "r²SCAN+rVV10 points of a first look at a cluster (first steps chosen on PET-OMat-S v1.0.0, corrected to them), in the DFT code, 6 runs (68 atoms): 16 to 17 s each on one H100.", "r²SCAN+rVV10 points that relax a cluster (first steps chosen on PET-OMat-S v1.0.0, corrected to them), in the DFT code, 2 runs (68 atoms): 14 to 16 s each on one H100.", "r²SCAN+rVV10 points that relax a cluster, with the search for lower states (first steps chosen on PET-MAD-S v1.6.0, corrected to them), in the DFT code (68 atoms): 91 s on one H100.", "r²SCAN+rVV10 points that relax a cluster, with the search for lower states (first steps chosen on PET-OMat-S v1.0.0, corrected to them), in the DFT code (68 atoms): 87 s on one H100.", "RPBE points that relax a cluster, with the search for lower states (first steps chosen on PET-MAD-S v1.6.0, corrected to them), in the DFT code (68 atoms): 32 s on one H100.", "PBEsol points that relax a cluster, with the search for lower states (first steps chosen on PET-MAD-S v1.6.0, corrected to them), in the DFT code (68 atoms): 31 s on one H100.", "r²SCAN+rVV10 single points of a cluster lifted off its slab, with the search for lower states, in the DFT code, 2 runs (4 atoms): 13 to 15 s each on one H100.", "RPBE points that relax a cluster, with the search for lower states (first steps chosen on PET-OMat-S v1.0.0, corrected to them), in the DFT code (68 atoms): 27 s on one H100.", "PBEsol points that relax a cluster, with the search for lower states (first steps chosen on PET-OMat-S v1.0.0, corrected to them), in the DFT code (68 atoms): 27 s on one H100."]}